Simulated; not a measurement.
{"material": "P6₃/mmc Ti(0001) on Fm-3m RbCl(100)", "family": "metals on semiconductors and insulators", "design": {"substrate": "RbCl", "film": "Ti", "fit": 1}, "method": "One abrupt interface between two stoichiometric slabs in vacuum, at 0 K, with the film strained to the substrate. Indices are on the axes of each space group's standard setting. Each crystal was relaxed beforehand in r²SCAN+rVV10 in VASP. The learned potential PET-MAD ranked its faces and endings, and with D3 chose the arrangement, and but for magnetic metals and some other magnets set the film's thinning and inner displacements and each slab's far face, which DFT holds as they are. r²SCAN+rVV10 in our DFT code (PAW, 480 eV, dipole correction) relaxed up to 6 Å on each side of the interface, and the same atoms of each slab alone, for up to three pairs of endings. The values are those of the pair with the highest work of separation less the cost of its two cuts, which is the potential's less what the bare slabs gain in DFT. Band edges are those of the unstrained bulk crystals in HSE06, plus any spin–orbit shift from r²SCAN in VASP, lined up by the atoms' potentials in each slab's middle, and followed to the interface along any field there.", "check_against_measurements": {"summary": "The barriers were compared with published measurements on 249 pairs, whatever face was measured and with a pair's two barriers related by its measured gap, and were 0.45 eV off for electrons and 0.53 for holes (root mean square), with the largest misses on wide gaps. Their differences between two substrates under one metal beat predicting none, though for electrons only narrowly without the gaps of over 5 eV, but those between two metals on one substrate didn't: they were 0.44 eV off against 0.38, though 70% of those measured at 0.2 eV or more had the right sign. The works were compared with those of 62 pairs, mostly from liquid drops on ceramics or glass and then raised by 28% (the median by which the solid metals' calculated surface energies exceed their liquids' measured surface tensions), and were 0.76 J/m² too high on average, most of all on nitrides, SiC and diamond, and their differences were worse than predicting none (1.04 against 0.54 J/m²). The dipole is unchecked. Where two metals' barriers were calculated to differ by 0.65 eV or more, the measured difference was typically a third of that, so a ranking of metals is the calculation's, and may not hold in real contacts. The 25 electron barriers that were calculated at 0.6 eV or less, with 1.5 eV or more for holes, were 0.5 eV too low on average. About a fifth of the library was added after this comparison: most of its magnets, ordered alloys and semimetals, every crystal of over 24 atoms, and those with Pr, Nd or a noble gas. Eleven electron barriers with those metals, seven of them Cr's, were then 0.77 eV off, or 0.43 without Cr on BN, which was 2.2 eV too low. Three more were stopped unfinished.", "properties": {"electron barrier": {"bar": "missed, with an error in a change of substrate of 0.63 eV, against a bar of 0.40 and 1.31 for predicting no change", "least_change_taken_as_resolved": "0.65 eV"}, "hole barrier": {"bar": "missed, with an error in a change of substrate of 0.80 eV, against a bar of 0.40 and 1.71 for predicting no change", "least_change_taken_as_resolved": "0.8 eV"}}, "failed": {"a barrier's change between two metals on one substrate": "an error of 0.44 eV, against a bar of 0.40 and 0.38 for predicting no change", "work of separation": "an error in a change of 1.04 J/m², against a bar of 0.45 and 0.54 for predicting no change"}}, "known_limit": "Against measurements of liquid metals on crystals with a gap, this method's works of separation did worse than predicting no change. They are those of ideal, clean faces, and can be many times the measured ones, above all on diamond, SiC and nitrides. Our DFT code often warns that a k-mesh, which is shifted off Γ, lacks the crystal's symmetry. For 107 bulk crystals with that warning, the HSE06 gaps were within 0.1 eV of VASP's. Its effect on the slabs is untested.", "warnings": ["Nothing tests how far the two crystals would react in time, or whether this interface could be grown. Other faces, endings or oxygen contents can give very different values."], "caution": "Some of these results are doubtful; see the notes after them.", "substrate": {"formula": "RbCl", "space_group": "Fm-3m", "lattice_lengths_A": [6.553, 6.553, 6.553], "face": "(100)", "cells_in_the_ending": 1, "outer_planes_before_relaxing": "RbCl, RbCl at 3.3 Å", "on_the_relaxed_bare_face": "each element's outermost atom lies at a depth of 0.0 Å for Cl and 0.0 Å for Rb", "hse06_gap_eV": 6.29, "r2scan_rvv10_gap_without_spin_orbit_coupling_eV": 5.52, "spin_orbit_coupling_included": true, "bare_ionisation_energy_eV": 6.96, "bare_electron_affinity_eV": 0.67}, "film": {"formula": "Ti", "space_group": "P6_3/mmc", "lattice_lengths_A": [2.93, 2.93, 4.638], "face": "(0001)", "cells_in_the_ending": 1, "outer_planes_before_relaxing": "Ti, Ti at 2.3 Å", "note": "The lattice lengths are the unstrained crystal's, and the bare levels the strained film's.", "bare_work_function_eV": 4.76}, "fit": "15 cells of Ti(0001) on 5 of RbCl(100), with [25-70] along [01-3], in 107.4 Å² and 135 atoms; the film is strained by +0.0% and −3.8% in the plane and +1.1% along its normal", "values": {"electron_barrier_eV": 0.44, "hole_barrier_eV": 5.85, "work_of_separation_J_per_m2": 0.51, "shortest_distance_across_A": 2.63, "interface_dipole_eV": 3.65}, "standard_errors": {}, "definitions": {"electron_barrier_eV": "The substrate's conduction edge less the Fermi level.", "hole_barrier_eV": "The Fermi level less the substrate's valence edge.", "work_of_separation_J_per_m2": "The energy to part the interface into two relaxed slabs, with the film still strained.", "shortest_distance_across_A": "The shortest distance between an atom of the substrate and one of the film.", "interface_dipole_eV": "How far joining raises the film's levels against the substrate's, from where a common vacuum level puts them."}, "search": ["the learned potential PET-MAD, with D3's dispersion, relaxed 32 placings, and has a work of separation of 0.62 J/m² for this one", "RbCl ends, before relaxing and in one cell of its face, in RbCl, RbCl at 3.3 Å", "Ti ends, before relaxing and in one cell of its face, in Ti, Ti at 2.3 Å"], "other_endings": [], "bonding": "shortest distance across 2.63 Å (Ti–Cl, the film's atom first); contacts within 1.17 times their covalent radii and 0.7 Å of both atoms' shortest: Ti–Cl 8.4 per nm² at 2.63–2.87 Å, Ti–Rb 6.5 per nm² at 3.43–4.30 Å", "structure": {"cell_A": [[4.634, 9.268, 0.0], [-9.268, 4.634, 0.0], [0.0, 0.0, 43.2]], "symbols": "Rb Cl Rb Cl Rb Cl Rb Cl Rb Cl Rb Cl Rb Cl Rb Cl Rb Cl Rb Cl Rb Cl Rb Cl Rb Cl Rb Cl Rb Cl Rb Cl Rb Cl Rb Cl Rb Cl Rb Cl Rb Cl Rb Cl Rb Cl Rb Cl Rb Cl Rb Cl Rb Cl Rb Cl Rb Cl Rb Cl Ti Ti Ti Ti Ti Ti Ti Ti Ti Ti Ti Ti Ti Ti Ti Ti Ti Ti Ti Ti Ti Ti Ti Ti Ti Ti Ti Ti Ti Ti Ti Ti Ti Ti Ti Ti Ti Ti Ti Ti Ti Ti Ti Ti Ti Ti Ti Ti Ti Ti Ti Ti Ti Ti Ti Ti Ti Ti Ti Ti Ti Ti Ti Ti Ti Ti Ti Ti Ti Ti Ti Ti Ti Ti Ti", "substrate_atoms": 60, "positions_from_the_learned_potential_A": [[-2.32, 6.95, 7.17], [-4.64, 4.64, 7.16], [-4.63, 4.64, 10.42], [-2.31, 6.96, 10.41], [-2.32, 6.95, 13.71], [-4.63, 4.63, 13.71], [-4.63, 4.63, 16.99], [-2.32, 6.95, 16.99], [-2.31, 6.97, 20.21], [-4.64, 4.67, 20.38], [-4.73, 4.8, 23.61], [-2.4, 6.97, 23.7], [-2.32, 11.59, 7.17], [-4.64, 9.27, 7.16], [-4.63, 9.28, 10.42], [-2.31, 11.59, 10.41], [-2.32, 11.58, 13.71], [-4.63, 9.27, 13.71], [-4.63, 9.27, 16.99], [-2.32, 11.58, 16.99], [-2.31, 11.59, 20.24], [-4.64, 9.25, 20.31], [-4.35, 9.39, 23.5], [-2.12, 11.68, 23.7], [-6.95, 6.95, 7.17], [-0.0, 0.0, 7.16], [-9.26, 4.64, 10.42], [-6.95, 6.96, 10.41], [-6.95, 6.95, 13.71], [0.0, 0.0, 13.71], [0.0, 0.0, 16.99], [-6.95, 6.95, 16.99], [-6.95, 6.96, 20.12], [-0.02, 0.05, 20.4], [-4.74, 13.64, 23.59], [-7.25, 7.16, 24.93], [2.31, 6.95, 7.17], [-0.0, 4.64, 7.16], [0.01, 4.64, 10.42], [2.32, 6.96, 10.41], [2.32, 6.95, 13.71], [0.0, 4.63, 13.71], [0.0, 4.63, 16.99], [2.32, 6.95, 16.99], [2.32, 6.92, 20.22], [-0.02, 4.59, 20.32], [-0.16, 4.69, 23.52], [2.38, 6.55, 23.72], [-2.32, 2.32, 7.17], [-0.0, 9.27, 7.16], [0.01, 9.28, 10.42], [-2.31, 2.32, 10.41], [-2.32, 2.32, 13.71], [0.0, 9.27, 13.71], [0.0, 9.27, 16.99], [-2.32, 2.32, 16.99], [-2.36, 2.33, 20.13], [0.03, 9.28, 20.4], [0.08, 9.12, 23.63], [-2.32, 2.57, 24.82], [-3.78, 9.86, 36.04], [-2.17, 10.39, 33.84], [-3.78, 9.85, 31.46], [-2.21, 10.48, 29.06], [-3.96, 9.79, 27.0], [-0.99, 9.24, 36.04], [0.61, 9.77, 33.84], [-1.0, 9.23, 31.46], [0.61, 9.77, 29.16], [-1.12, 9.28, 27.02], [1.79, 8.62, 36.04], [3.39, 9.15, 33.84], [1.78, 8.61, 31.46], [3.43, 9.21, 29.19], [1.78, 8.65, 27.05], [-5.63, 7.69, 36.04], [-4.02, 8.23, 33.84], [-5.64, 7.69, 31.46], [-3.95, 8.16, 29.06], [-5.47, 7.53, 26.82], [-2.85, 7.07, 36.04], [-1.24, 7.61, 33.84], [-2.86, 7.07, 31.46], [-1.23, 7.6, 29.12], [-2.79, 7.03, 26.3], [-0.07, 6.46, 36.04], [1.54, 6.99, 33.84], [-0.08, 6.45, 31.46], [1.59, 6.92, 29.05], [-0.13, 6.4, 26.98], [2.71, 5.84, 36.04], [-4.95, 11.01, 33.84], [2.7, 5.83, 31.46], [-4.99, 11.01, 29.17], [2.62, 6.09, 26.31], [-7.48, 5.53, 36.04], [-5.88, 6.06, 33.84], [-7.49, 5.52, 31.46], [-5.94, 6.13, 29.16], [-7.42, 5.41, 26.81], [-4.7, 4.91, 36.04], [-3.09, 5.45, 33.84], [-4.71, 4.91, 31.46], [-3.04, 5.51, 29.03], [-4.77, 4.88, 27.09], [-1.92, 4.29, 36.04], [-0.31, 4.83, 33.84], [-1.93, 4.29, 31.46], [-0.32, 4.78, 29.17], [-1.89, 4.32, 26.84], [0.86, 3.68, 36.04], [-6.8, 8.84, 33.84], [0.85, 3.67, 31.46], [-6.67, 8.91, 28.92], [0.9, 3.82, 26.89], [-1.92, 12.02, 36.04], [-4.95, 3.28, 33.84], [-1.93, 12.01, 31.46], [-4.98, 3.22, 29.11], [-2.1, 11.89, 26.3], [-3.78, 2.13, 36.04], [-2.17, 2.67, 33.84], [-3.78, 2.13, 31.46], [-2.24, 2.68, 28.98], [-3.98, 2.08, 26.79], [-0.99, 1.51, 36.04], [0.61, 2.05, 33.84], [-1.0, 1.51, 31.46], [0.62, 2.05, 28.97], [-1.09, 1.43, 26.81], [-4.7, 12.64, 36.04], [-7.73, 3.9, 33.84], [-4.71, 12.63, 31.46], [-7.66, 3.93, 29.08], [-4.75, 12.62, 27.03]], "relaxed_positions_A": [[-2.32, 6.95, 7.17], [-4.64, 4.64, 7.16], [-4.63, 4.64, 10.42], [-2.31, 6.96, 10.41], [-2.32, 6.95, 13.71], [-4.63, 4.63, 13.71], [-4.63, 4.63, 16.99], [-2.32, 6.95, 16.99], [-2.29, 6.97, 20.28], [-4.63, 4.66, 20.27], [-4.71, 4.84, 23.64], [-2.37, 6.97, 23.52], [-2.32, 11.59, 7.17], [-4.64, 9.27, 7.16], [-4.63, 9.28, 10.42], [-2.31, 11.59, 10.41], [-2.32, 11.58, 13.71], [-4.63, 9.27, 13.71], [-4.63, 9.27, 16.99], [-2.32, 11.58, 16.99], [-2.3, 11.59, 20.32], [-4.63, 9.25, 20.21], [-4.32, 9.4, 23.5], [-2.11, 11.71, 23.58], [-6.95, 6.95, 7.17], [-0.0, 0.0, 7.16], [-9.26, 4.64, 10.42], [-6.95, 6.96, 10.41], [-6.95, 6.95, 13.71], [0.0, 0.0, 13.71], [0.0, 0.0, 16.99], [-6.95, 6.95, 16.99], [-6.94, 6.96, 20.24], [-0.01, 0.05, 20.28], [-4.76, 13.65, 23.6], [-7.25, 7.16, 24.86], [2.31, 6.95, 7.17], [-0.0, 4.64, 7.16], [0.01, 4.64, 10.42], [2.32, 6.96, 10.41], [2.32, 6.95, 13.71], [0.0, 4.63, 13.71], [0.0, 4.63, 16.99], [2.32, 6.95, 16.99], [2.32, 6.91, 20.32], [-0.01, 4.58, 20.22], [-0.14, 4.7, 23.5], [2.39, 6.56, 23.6], [-2.32, 2.32, 7.17], [-0.0, 9.27, 7.16], [0.01, 9.28, 10.42], [-2.31, 2.32, 10.41], [-2.32, 2.32, 13.71], [0.0, 9.27, 13.71], [0.0, 9.27, 16.99], [-2.32, 2.32, 16.99], [-2.36, 2.33, 20.24], [0.04, 9.27, 20.26], [0.08, 9.14, 23.64], [-2.27, 2.58, 24.74], [-3.81, 9.84, 36.05], [-2.2, 10.37, 33.85], [-3.82, 9.83, 31.47], [-2.25, 10.5, 29.07], [-3.92, 9.79, 27.0], [-1.03, 9.22, 36.05], [0.58, 9.75, 33.85], [-1.04, 9.22, 31.47], [0.62, 9.78, 29.18], [-1.08, 9.28, 27.05], [1.75, 8.6, 36.05], [3.36, 9.14, 33.85], [1.74, 8.6, 31.47], [3.39, 9.19, 29.19], [1.76, 8.63, 27.05], [-5.66, 7.68, 36.05], [-4.06, 8.21, 33.85], [-5.67, 7.67, 31.47], [-3.95, 8.15, 29.07], [-5.46, 7.56, 26.85], [-2.88, 7.06, 36.05], [-1.28, 7.59, 33.85], [-2.89, 7.05, 31.47], [-1.26, 7.55, 29.1], [-2.76, 7.08, 26.36], [-0.1, 6.44, 36.05], [1.5, 6.97, 33.85], [-0.11, 6.43, 31.47], [1.54, 6.9, 29.07], [-0.09, 6.38, 26.94], [2.68, 5.82, 36.05], [-4.98, 10.99, 33.85], [2.67, 5.82, 31.47], [-5.05, 11.02, 29.15], [2.63, 6.1, 26.35], [-7.52, 5.51, 36.05], [-5.91, 6.05, 33.85], [-7.53, 5.51, 31.47], [-5.98, 6.12, 29.15], [-7.44, 5.37, 26.84], [-4.74, 4.9, 36.05], [-3.13, 5.43, 33.85], [-4.75, 4.89, 31.47], [-3.06, 5.5, 29.03], [-4.75, 4.87, 27.08], [-1.96, 4.28, 36.05], [-0.35, 4.81, 33.85], [-1.96, 4.27, 31.47], [-0.34, 4.77, 29.18], [-1.87, 4.32, 26.83], [0.82, 3.66, 36.05], [-6.84, 8.83, 33.85], [0.82, 3.65, 31.47], [-6.71, 8.92, 28.94], [0.91, 3.8, 26.88], [-1.96, 12.0, 36.05], [-4.98, 3.27, 33.85], [-1.96, 12.0, 31.47], [-5.04, 3.2, 29.08], [-2.07, 11.87, 26.29], [-3.81, 2.12, 36.05], [-2.2, 2.65, 33.85], [-3.82, 2.11, 31.47], [-2.28, 2.71, 28.99], [-3.96, 2.07, 26.82], [-1.03, 1.5, 36.05], [0.58, 2.03, 33.85], [-1.04, 1.49, 31.47], [0.6, 2.06, 28.96], [-1.12, 1.43, 26.85], [-4.74, 12.62, 36.05], [-7.76, 3.88, 33.85], [-4.75, 12.61, 31.47], [-7.68, 3.9, 29.09], [-4.73, 12.62, 27.02]], "largest_force_eV_per_A": 0.068}, "notes_on_the_results": {"warnings": ["The joined cell has rearranged, moving an atom of Cl in RbCl by 1.4 Å, and another search could end elsewhere."]}, "run_times": ["structure search with the learned potential PET-MAD and D3 (135 atoms): 135 s on 16 vCPUs (Intel Xeon).", "r²SCAN+rVV10 potentials and edges of a bulk crystal in our DFT code (2 atoms): 4 s on 16 vCPUs (AMD EPYC).", "HSE06 band edges of a bulk crystal in our DFT code (2 atoms): 5 s on 16 vCPUs (AMD EPYC).", "r²SCAN+rVV10 relaxation of a slab in our DFT code, 3 runs (60 to 135 atoms): 22 to 540 s each on 16 vCPUs (AMD EPYC, Intel Xeon).", "r²SCAN+rVV10 single point of a slab in our DFT code (135 atoms): 316 s on 60 vCPUs (Intel Xeon).", "r²SCAN+rVV10 single point of a slab in our DFT code, 2 runs (60 to 75 atoms): 148 to 186 s each on 16 vCPUs (AMD EPYC)."]}